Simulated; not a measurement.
{"formula": "Rb2Na2GeS4", "space_group": "C2/c", "property": "Bader charges", "method": {"name": "r²SCAN+rVV10, with Bader's analysis of the density", "program": "our DFT code", "known_error": "In our tests on over 100 crystals, our DFT code's and VASP's mean charges of an element differed by 0.01 e in the median, and by about 0.3 e at most, in perchlorates, where our DFT code's match a calculation with all the electrons."}, "notes": ["A Bader charge is not an oxidation state: in a salt it's usually smaller, and in an alloy it also counts how the atoms share the space.", "Our own script averages the atoms' charges, and gives any maximum of the density on a bond between two like atoms of a non-metal or metalloid to those atoms.", "The remaining notes are on the crystal's structure and ground state.", "The gap in r²SCAN+rVV10 is typically 20 to 30% too narrow, by our tests."], "values": {"mean_charges_e": {"Rb": 0.82, "Na": 0.85, "Ge": 1.43, "S": -1.19}, "mean_basin_volumes_Å3": {"Rb": 29.7, "Na": 10.3, "Ge": 12.9, "S": 38.4}}, "structure": {"cell": {"a": 7.582, "b": 21.09, "c": 6.851, "beta": 115.89}, "sites": [["Rb", "4e", 0, 0.0602, 0.25], ["Rb", "4e", 0, 0.816, 0.25], ["Na", "4e", 0, 0.2606, 0.25], ["Na", "4e", 0, 0.4589, 0.25], ["Ge", "4e", 0, 0.6212, 0.25], ["S", "8f", 0.1793, 0.3189, 0.6356], ["S", "8f", 0.2113, 0.4376, 0.0179]], "relaxed_in": "r²SCAN+rVV10", "starting_structure": "a guess, made by putting other elements into another crystal's structure, and relaxing or resizing it with learned potentials"}, "ground_state": {"method": "r²SCAN+rVV10", "program": "our DFT code", "energy_above_hull_meV_per_atom": 0, "magnetic_order": "none"}, "run_times": {"this_property": ["Our DFT code, r²SCAN+rVV10 single point with Bader charges (18 atoms, 81 k-points): 12 s on 16 vCPUs (AMD EPYC)."]}}